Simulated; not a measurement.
{"reaction": "Pt(CH3)2(cod) + SiHCl → Pt(SiHClCH3)(CH3)(cod)", "what": "Insertion in the gas: SiHCl inserts into the Pt–CH3 bond.", "abbreviations": {"cod": "1,5-cyclooctadiene, C8H12"}, "about": "One reaction of two uncharged molecules in the gas. The first is a precursor for atomic layer or chemical vapour deposition, a fragment of one or the product of its earlier exchanges, and the other a co-reactant, etchant, by-product or radical that it may meet. Such reactions run where doses overlap, and are only analogues of those on a surface. The reaction was listed by rule, so the same pair may react faster in another way, and its molecules may never have been made. Each is taken as a monomer, though some, such as BH3 and many of Al's, dimerise. Formulas show which atoms are joined, and no multiple bonds.", "method": {"program": "PySCF 2.15.1, in Gaussian basis sets with density fitting. Elements beyond Kr have scalar-relativistic core potentials, and lighter ones no relativity.", "search": "The learned potential OrbMol-v2 searched each molecule's shapes, conformers and spins. It sought the path from random guesses with the bonds half made, and by drawing the free molecules together, and followed each saddle down on both sides. Isomers of one complex are taken to interconvert freely.", "structures": "The lowest few forms of each molecule and the lowest path's saddles were relaxed in ωB97X-D3(BJ), in def2-TZVP with def2-SVP on C and H. So were that path's intermediates, and the reactants' complex and the deepest one where the potential binds them by over 34 kJ/mol, in one whole spin. That functional also gave the harmonic vibrations (by finite differences), the dipoles, the Mayer bond orders and the Hirshfeld charges, whose free atoms are spherical, spin-restricted Hartree–Fock ones.", "energies": "Single points on those structures in def2-TZVPD, with no counterpoise correction. ωB97M-V is the main method, and each molecule has the spin that is lowest in it. Open shells are unrestricted, and so is a singlet saddle, pair's complex or molecule with a partly filled d shell, where ωB97X-D3(BJ) finds that lower. Those states were tested for stability only in that functional, from which the others start. The d⁰ molecules of Cr, Ru and Os were tested too, unless a doubt says otherwise, but are taken as open shells only where all four functionals prefer that by 8 kJ/mol or more, since exact exchange favours it. Other singlet molecules are restricted and untested. r²SCAN has no exact exchange, and usually puts barriers too low. Spin–orbit coupling is left out, but for the levels of free O, OH and halogen atoms, which are from separate first-order PBE0 runs in our DFT code.", "thermal_terms": "Ideal gases at 1 bar, of rigid rotors with unscaled harmonic vibrations, each in one conformer. The entropy of modes under about 100 cm⁻¹ is damped by Grimme's formula. All the methods share these terms.", "rates": "Transition-state theory from the free reactants over each saddle, with Eckart's tunnelling. That is in series with their meeting, as hard spheres 5 Å across, and with the products' parting, by detailed balance with such a meeting (or for a single product, with its falling apart at kT/h). They're forward rates, in the limit of high pressure, with any complex in a steady state. An error of 10 kJ/mol changes one eightfold at 300 °C. The shared entropies' error can be tenfold too, and isn't in the spread."}, "known_errors": ["Against measurements on small molecules, ωB97M-V missed three of our five marks. Its reaction enthalpies are off by 7 kJ/mol on average (8%) in 27 cases with no transition metal, which passed, and by 20 (24%) in 14 with one, which missed. Its 16 rates of abstraction are off threefold on average, which passed. Its 12 other rates are off twentyfold, and their changes between like cases by 106%, which missed. The worst are its only two of transition metals: Ti(NMe2)4 with NH3 is ten million times too slow, for no known reason, and Fe(CO)4 with H2, which changes spin, 20,000 times too fast. Its 20 activation energies are off by 7 kJ/mol (42%), which missed. In that order CCSD(T), which lacks that Ti case, is off by 6%, 16%, elevenfold, eightfold and 21%. Four more cases have no calculated rate. Nearly all the rates are of silanes and germanes, and none is of Mo, W, Ru, Rh or Ir, nor of an exchange between centres, a silylation, an addition to an oxo or a transfer of O.", "In 47 random cases with a rate, most of them small, a separate search from other random starts gave one over ten times higher in 1 (2%), by 300,000 times, and over ten times lower in 2.", "DFT refines only the potential's lowest saddle for a stage, unless that fails. "], "molecules": {"Pt(CH3)2(cod)": {"spin": "singlet", "reacting_bonds": ["Pt–C 2.06 Å, order 0.93"], "charges_e": ["Pt +0.36"], "dipole_D": 3.82, "symmetry_number": 2}, "SiHCl": {"spin": "singlet", "dipole_D": 1.05, "symmetry_number": 1}, "Pt(SiHClCH3)(CH3)(cod)": {"spin": "singlet", "reacting_bonds": ["Pt–Si 2.29 Å, order 0.93", "Si–C 1.87 Å, order 1.12"], "charges_e": ["Pt +0.24", "Si +0.19"], "dipole_D": 5.57, "symmetry_number": 1}}, "the_parted_bond_in_the_product": "Pt–C 3.49 Å, order 0.00", "reaction_enthalpy_at_298_K_kJ_mol": {"ωB97M-V": -302.7, "PW6B95-D3(BJ)": -307.6, "PBE0-D3(BJ)": -316.7, "r²SCAN-D4": -316.2, "range": "14.0 kJ/mol, 5% of their mean size", "signs": "agree"}, "of_which_zero_point_kJ_mol": 10.5, "reaction_entropy_at_298_K_J_mol_K": -169.8, "ωB97M-V_reaction_free_energy_at_1_bar_kJ_mol": {"100 °C": -238.6, "200 °C": -220.7, "300 °C": -202.8, "400 °C": -185.1}, "paths": [{"whole_spin": "singlet", "tries": 80, "path": "The lowest found. A lower one may exist.", "stages": [{"no_barrier": "On the potential the free reactants can fall together into the product with no barrier. ωB97X-D3(BJ) single points at 20 places on that approach, from +4 to -342 kJ/mol over those molecules in their lowest spins, show none over 4 kJ/mol, though one between two of them wouldn't show, and that functional and basis tend to bind more than ωB97M-V does."}], "lowest_complexes_found": [{"what": "the reactants' complex", "enthalpy_over_the_free_reactants_at_298_K_kJ_mol": {"ωB97M-V": -81.3, "PBE0-D3(BJ)": -104.2, "r²SCAN-D4": -106.6, "range": "25.3 kJ/mol, 26% of their mean size", "signs": "agree"}, "entropy_at_298_K_J_mol_K": -174.1, "parting": ["Pt–C 2.07 Å, order 0.94"], "forming": ["Pt–Si 2.45 Å, order 0.73", "Si–C 2.87 Å, order 0.13"], "charge_on_the_first_reactants_atoms_e": 0.24}]}], "rates": {"no_saddle": "The methods enter only by the reaction's free energy, so their agreement says nothing of the rate's error.", "°C": [100, 200, 300, 400], "log10_rate_constant_cm3_per_molecule_and_s": {"hard spheres": [-9.5, -9.5, -9.4, -9.4]}, "ωB97M-V_log10_chance_per_collision": [0.0, 0.0, 0.0, 0.0], "ωB97M-V_limited_at_300_°C_by": "the reactants' meeting, so this is only a ceiling, and the need to line up can make the real rate far lower"}, "doubts": ["A single product has to lose its energy in collisions, so at a reactor's low pressure the rate can be far lower, or the product may fall apart in another way."], "notes_on_the_results": {"doubts": ["A complex didn't converge in PW6B95-D3(BJ)."]}, "run_times": ["search over shapes, conformers and spins, with the learned potential OrbMol-v2, 2 runs (29 to 32 atoms): 180 to 236 s each on 16 vCPUs (AMD EPYC).", "ωB97X-D3(BJ) relaxations and vibrations, and single points in four functionals, in PySCF (29 atoms): 2,460 s on 8 vCPUs (AMD EPYC).", "search over shapes, conformers and spins, with the learned potential OrbMol-v2 (3 atoms): 14 s on 4 vCPUs (AMD EPYC).", "ωB97X-D3(BJ) relaxations and vibrations, and single points in four functionals, in PySCF (3 atoms): 33 s on 4 vCPUs (AMD EPYC).", "ωB97X-D3(BJ) relaxations and vibrations, and single points in four functionals, in PySCF (32 atoms): 5,209 s on 16 vCPUs (AMD EPYC).", "search for a reaction's path, with the learned potential OrbMol-v2 (32 atoms): 1,066 s on 16 vCPUs (Intel Xeon).", "ωB97X-D3(BJ) single points along a path, in PySCF (32 atoms): 1,141 s on 16 vCPUs (AMD EPYC).", "ωB97X-D3(BJ) relaxation of a complex, its vibrations, and single points in four functionals, in PySCF (32 atoms): 15,255 s on 16 vCPUs (AMD EPYC)."]}